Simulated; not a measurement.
{"property": "wetting of a surface by a metal: the energies of its first pseudomorphic layers", "metal": "Ti", "substrate": "bare θ-TaN(0001), ending in Ta", "series": ["Whole layers on bare θ-TaN(0001), ending in Ta, by the metal", "Whole layers of Ti, by the substrate"], "slab": "The slab was cut from the bulk crystal, with 7 atomic layers, and Ta outermost on both sides. The lowest 3 are held at the bulk's places. Its cell has 7 atoms. θ-TaN has the structure of WC, and isn't the usual hexagonal phase, ε. Barrier films are mostly cubic or amorphous.", "method": "Plane-wave PAW DFT, with a dipole correction, a 16×16 k-mesh and 0.15 eV of Gaussian smearing, from which the energies are extrapolated to none. r²SCAN+rVV10 (cutoff 510 eV) chose the structures. PBEsol (510 eV), rev-vdW-DF2 (510 eV) and RPBE (510 eV) relaxed those again wherever they give a value, with no wider search. All are on r²SCAN+rVV10's lattice. In the DFT code each final energy had a search for lower electronic states with collinear spins, which doesn't try every magnetic order. There is no spin–orbit, zero-point or thermal term, and no vibrations were calculated. The free atom is in each method's lowest state, which needn't be the real atom's.", "search": "Each layer has one atom in the face's smallest cell. It was relaxed from several symmetric places on each of the lowest stacks so far. Each method then relaxed the best again from a shifted start with no symmetry, while the other places may be saddles. The face's smallest cell allows nothing with a longer period, such as a slightly denser or looser layer, a dislocation, a ripple, or an alloy or antiferromagnetic order within a layer, any of which could lie lower. The clean face is unreconstructed too, which favours wetting where the real one reconstructs.", "definitions": "A layer's energy is the best stack's with it less the best without it, for each atom, over the unstrained bulk metal. If the first is negative, a whole layer is lower than large islands on this bare surface, so the metal wets it in equilibrium. If it's positive, this pseudomorphic layer alone doesn't wet.", "known_errors": "This method missed our own mark against measurements. In r²SCAN+rVV10 the first layer's sign gave the observed growth in 29 of 35 pairs, and wrongly said 'wets' in 1 and 'does not wet' in 5, while guessing that metals alone are wetted gets 29. Most of the latter misses are cobalt's. Real growth needn't be in equilibrium, and no nitride or carbide was among those pairs. On twelve of their own faces, metals' layers, which should be zero, were within 0.04 eV of it (about 1% of their cohesive energies). The smallest cell can hold a layer that isn't stable. ", "doubts": ["Some of these results are doubtful; see the notes after them."], "layers'_energies_over_the_bulk_metal_eV": {"layer 1": {"r²SCAN+rVV10": -0.47, "PBEsol": -0.36, "rev-vdW-DF2": -0.35, "RPBE": -0.32}, "layer 2": {"r²SCAN+rVV10": 0.03, "PBEsol": 0.01, "rev-vdW-DF2": 0.01, "RPBE": 0.02}, "layer 3": {"r²SCAN+rVV10": 0.03, "PBEsol": 0.07, "rev-vdW-DF2": 0.06, "RPBE": 0.05}}, "agreement_on_the_sign": {"layer 1": "all 4 methods agree", "layer 2": "too close to tell, as a value is within 0.04 eV of zero", "layer 3": "too close to tell, as a value is within 0.04 eV of zero"}, "first_layer's_change_of_the_surface_energy_J_per_m2": {"r²SCAN+rVV10": -1.02, "PBEsol": -0.77, "rev-vdW-DF2": -0.76, "RPBE": -0.68}, "first_layer's_binding_against_free_atoms_eV": {"r²SCAN+rVV10": 5.35, "PBEsol": 6.18, "rev-vdW-DF2": 5.74, "RPBE": 5.13}, "free_atom's_unpaired_electrons": {"r²SCAN+rVV10": 4.0, "PBEsol": 4.0, "rev-vdW-DF2": 3.5, "RPBE": 3.7}, "bulk_metal_cohesive_energy_eV": {"r²SCAN+rVV10": 4.88, "PBEsol": 5.82, "rev-vdW-DF2": 5.38, "RPBE": 4.81}, "in_r²SCAN+rVV10": {"surface_cell_ang": [[2.537, -1.465], [0.0, 2.93]], "bulk_metal": "hcp, with a = 2.928 Å and c = 4.625 Å", "principal_strains_of_the_layers_percent": {"against its own hcp (0001)": [0.1, 0.1]}, "clean_slab": {"work_function_eV": 5.23}, "with 1 layer": {"neighbours_beneath_from_the_first_layer_up": ["2 Ta at 2.77 Å and 1 Ta at 3.23 Å"], "top_layer's_other_places_over_this_one_eV": {"3 Ta at 2.92 Å, and straight above N at a depth of 3.86 Å": 0.01, "3 Ta at 2.90 Å": 0.07, "1 Ta at 2.69 Å, and straight above Ta at a depth of 2.69 Å": 0.78}, "bader_charges_from_the_first_layer_up_e": [0.39], "Hirshfeld_moments_from_the_first_layer_up_muB": [1.64], "top_layer's_d_band_centre_within_-10_to_8_eV_of_the_Fermi_level_eV": 1.34, "work_function_eV": 4.04, "atoms_ang": ["Ta 0.000 0.000 2.000", "N 0.846 1.465 3.440", "Ta 0.000 0.000 4.880", "N 0.846 1.465 6.323", "Ta -0.001 0.002 7.766", "N 0.843 1.470 9.187", "Ta 0.006 -0.010 10.653", "Ti 1.426 -2.470 12.985"]}, "with 2 layers": {"neighbours_beneath_from_the_first_layer_up": ["2 Ta at 2.86 Å", "2 Ti at 2.76 Å and 1 Ti at 2.82 Å"], "Hirshfeld_moments_from_the_first_layer_up_muB": [0.25, -1.19], "top_layer's_d_band_centre_within_-10_to_8_eV_of_the_Fermi_level_eV": 1.29, "work_function_eV": 4.23, "atoms_ang": ["Ta 0.000 0.000 2.000", "N 0.846 1.465 3.440", "Ta 0.000 0.000 4.880", "N 0.846 1.465 6.320", "Ta -0.001 0.002 7.768", "N 0.845 1.466 9.178", "Ta 0.009 -0.016 10.646", "Ti 1.241 -2.149 13.098", "Ti 2.904 -5.029 15.304"]}, "with 3 layers": {"neighbours_beneath_from_the_first_layer_up": ["3 Ta at 2.96 Å, and straight above N at a depth of 3.90 Å", "2 Ti at 2.95 Å and 1 Ti at 2.96 Å", "3 Ti at 2.79 Å, and straight above Ti at a depth of 4.64 Å"], "Hirshfeld_moments_from_the_first_layer_up_muB": [-0.57, 0.15, -1.5], "top_layer's_d_band_centre_within_-10_to_8_eV_of_the_Fermi_level_eV": 1.19, "work_function_eV": 4.11, "atoms_ang": ["Ta 0.000 0.000 2.000", "N 0.846 1.465 3.440", "Ta 0.000 0.000 4.880", "N 0.846 1.466 6.321", "Ta 0.000 0.001 7.767", "N 0.845 1.467 9.178", "Ta 0.000 0.002 10.651", "Ti 0.845 -1.462 13.079", "Ti 1.690 -2.925 15.502", "Ti 3.382 -5.854 17.720"]}}, "notes_on_the_results": {"doubts": ["The clean slab is magnetic in r²SCAN+rVV10, which may be an artefact, and the energies there include whatever of that magnetism the metal quenches."]}, "run_times": ["r²SCAN+rVV10 relaxation of a clean slab (7 atoms): 147 s on 16 vCPUs (AMD EPYC).", "r²SCAN+rVV10 relaxation of whole layers, with the search for lower states, in the DFT code, 46 runs (8 to 10 atoms): 167 to 2,578 s each on 8 vCPUs (AMD EPYC, Intel Xeon).", "r²SCAN+rVV10 relaxation of whole layers from a shifted start, with no symmetry, in the DFT code, 3 runs (8 to 10 atoms): 139 to 204 s each on 8 vCPUs (AMD EPYC).", "PBEsol relaxation of a clean slab (7 atoms): 6 s on 16 vCPUs (AMD EPYC).", "PBEsol relaxation of whole layers, with the search for lower states, in the DFT code, 3 runs (8 to 10 atoms): 149 to 309 s each on 8 vCPUs (AMD EPYC).", "PBEsol relaxation of whole layers from a shifted start, with no symmetry, in the DFT code, 3 runs (8 to 10 atoms): 92 to 212 s each on 8 vCPUs (AMD EPYC).", "rev-vdW-DF2 relaxation of a clean slab (7 atoms): 6 s on 16 vCPUs (AMD EPYC).", "rev-vdW-DF2 relaxation of whole layers, with the search for lower states, in the DFT code, 3 runs (8 to 10 atoms): 150 to 347 s each on 8 vCPUs (AMD EPYC).", "rev-vdW-DF2 relaxation of whole layers from a shifted start, with no symmetry, in the DFT code, 3 runs (8 to 10 atoms): 55 to 118 s each on 8 vCPUs (AMD EPYC).", "RPBE relaxation of a clean slab (7 atoms): 6 s on 16 vCPUs (AMD EPYC).", "RPBE relaxation of whole layers, with the search for lower states, in the DFT code, 3 runs (8 to 10 atoms): 134 to 280 s each on 8 vCPUs (AMD EPYC).", "RPBE relaxation of whole layers from a shifted start, with no symmetry, in the DFT code, 3 runs (8 to 10 atoms): 69 to 89 s each on 8 vCPUs (AMD EPYC).", "r²SCAN+rVV10 single point of a clean slab, with the search for lower states, in the DFT code (7 atoms): 146 s on 16 vCPUs (AMD EPYC).", "r²SCAN+rVV10 states of a free atom in the DFT code (1 atoms): 75 s on 8 vCPUs (AMD EPYC).", "r²SCAN+rVV10 relaxation of a bulk metal in the DFT code (2 atoms): 17 s on 8 vCPUs (AMD EPYC).", "PBEsol single point of a clean slab, with the search for lower states, in the DFT code (7 atoms): 39 s on 16 vCPUs (AMD EPYC).", "PBEsol states of a free atom in the DFT code (1 atoms): 69 s on 8 vCPUs (AMD EPYC).", "PBEsol relaxation of a bulk metal in the DFT code (2 atoms): 9 s on 8 vCPUs (AMD EPYC).", "rev-vdW-DF2 single point of a clean slab, with the search for lower states, in the DFT code (7 atoms): 39 s on 16 vCPUs (AMD EPYC).", "rev-vdW-DF2 states of a free atom in the DFT code (1 atoms): 124 s on 8 vCPUs (AMD EPYC).", "rev-vdW-DF2 relaxation of a bulk metal in the DFT code (2 atoms): 12 s on 8 vCPUs (AMD EPYC).", "RPBE single point of a clean slab, with the search for lower states, in the DFT code (7 atoms): 40 s on 16 vCPUs (AMD EPYC).", "RPBE states of a free atom in the DFT code (1 atoms): 61 s on 8 vCPUs (AMD EPYC).", "RPBE relaxation of a bulk metal in the DFT code (2 atoms): 9 s on 8 vCPUs (AMD EPYC)."]}